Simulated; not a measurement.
{"formula": "Cm3Re2O10", "space_group": "C2/m", "property": "Bader charges", "method": {"name": "r²SCAN, with Bader's analysis of the density", "program": "our DFT code", "known_error": "In our tests on over 100 crystals, our DFT code's and VASP's mean charges of an element differed by 0.01 e in the median, and by about 0.3 e at most, in perchlorates, where our DFT code's match a calculation with all the electrons."}, "notes": ["Sites are numbered by element in the order of the structure's list, and are given only where an element's atoms differ by 0.05 e or more.", "A Bader charge is not an oxidation state: in a salt it's usually smaller, and in an alloy it also counts how the atoms share the space.", "Our own script averages the atoms' charges, and gives any maximum of the density on a bond between two like atoms of a non-metal or metalloid to those atoms.", "The values leave out spin–orbit coupling.", "The remaining notes are on the crystal's structure and ground state.", "Nearly all the compounds of Cm from which the hull is built are copies of like elements' compounds, so a missing competing phase is likelier than usual.", "r²SCAN can choose the wrong magnetic order, or give one to a crystal that really has none."], "caution": "The crystal's structure or ground state is in some doubt; see the notes after the results.", "structure": {"cell": {"a": 7.744, "b": 7.657, "c": 7.084, "beta": 114.83}, "sites": [["Cm", "2a", 0, 0, 0], ["Cm", "4h", 0, 0.2563, 0.5], ["Re", "4i", 0.3664, 0, 0.8245], ["O", "4i", 0.0923, 0, 0.7176], ["O", "4i", 0.3327, 0, 0.5295], ["O", "4i", 0.348, 0, 0.0925], ["O", "8j", 0.1348, 0.2587, 0.2157]], "relaxed_in": "r²SCAN", "starting_structure": "a guess, made by putting other elements into another crystal's structure, with its cell estimated from like compounds, by learned potentials and a fit to DFT's volumes"}, "values": {"mean_charges_e": {"Cm": 2.21, "Re": 2.58, "O": -1.18}, "charges_of_unlike_sites_e": {"Cm1": 2.27, "Cm2": 2.18, "O1": -1.22, "O2": -1.23, "O3": -1.12, "O4": -1.16}, "mean_basin_volumes_Å3": {"Cm": 16.7, "Re": 9.4, "O": 12.2}}, "ground_state": {"method": "r²SCAN", "program": "our DFT code", "energy_above_hull_meV_per_atom": 10, "magnetic_order": "antiferromagnetic"}, "notes_on_the_results": {"notes": ["The remaining notes are on the crystal's structure and ground state.", "The ground state's band edges weren't searched for again with spin–orbit coupling, so its gap with that may be too wide.", "In r²SCAN, a gap as narrow as this crystal's is often half the real one, or less."]}, "run_times": {"this_property": ["Our DFT code, r²SCAN single point with Bader charges (30 atoms, 5×5×5 k-mesh, spin-polarised): 1.9 min on 16 vCPUs (Intel Xeon)."]}}